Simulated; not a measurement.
{"series": "F in conducting nitrides, between the sites", "what_changes": "the host", "about": "These values are gathered from the members' own records, and the series may have further members that aren't given here. A pair of members is compared in the methods that have both. The methods disagree on it if two put it in opposite orders, each by more than any stated margin, and it's otherwise too close to tell if one is within that margin. Signs are counted likewise. A percentage is null where the mean size is within the margin. Agreement between methods doesn't show that they're right.", "quantities": [{"quantity": "the static solution energy from the guest's element, in eV", "methods_and_checks": ["The guest's element is taken as F₂ gas. Calculated in VASP, in an ideal crystal, at r²SCAN's structures, which began from learned potentials' searches. The other methods are single points. We found no sound measurement for this sort of guest and host, so these values are unchecked."], "members": [{"member": "TiN", "r²SCAN": 2.33, "r²SCAN+rVV10": 2.3, "PBEsol": 2.75, "RPBE": 2.76}, {"member": "Ti₂AlN", "r²SCAN": -2.68, "r²SCAN+rVV10": -2.77, "PBEsol": -2.42, "RPBE": -2.03}, {"member": "Ti₂N", "r²SCAN": -2.86, "r²SCAN+rVV10": -2.98, "PBEsol": -2.5, "RPBE": -2.05}, {"member": "ordered TiAlN₂", "note": "In its lowest form the guest has taken a host atom's site, and pushed that atom out.", "r²SCAN": 1.87, "r²SCAN+rVV10": 1.85, "PBEsol": 1.89, "RPBE": 1.95}, {"member": "ordered Ti₂CN", "note": "In its lowest form the guest has taken a host atom's site, and pushed that atom out. In the lowest interstitial at least one of the host's atoms has left its own site, which may take a high barrier. The values assume that such an atom stays near, though it may go off altogether and leave the guest with a vacancy. By the quicker settings, the guest in the undisturbed crystal lies about 1.6 eV higher, and would have a higher solution energy, a stronger binding to vacancies and perhaps a lower barrier, by up to that much. Its own record lists a doubt.", "r²SCAN": 1.08, "r²SCAN+rVV10": 1.07, "RPBE": 1.11}, {"member": "V₂N", "r²SCAN": -0.7, "r²SCAN+rVV10": -0.81, "PBEsol": -0.07, "RPBE": 0.13}, {"member": "hexagonal VN", "r²SCAN": 1.92, "r²SCAN+rVV10": 1.87, "PBEsol": 2.39, "RPBE": 2.49}, {"member": "ZrN", "r²SCAN": -0.21, "r²SCAN+rVV10": -0.28, "PBEsol": 0.31, "RPBE": 0.52}, {"member": "Nb₂N", "r²SCAN+rVV10": -0.95, "PBEsol": -0.4, "RPBE": -0.03}, {"member": "Nb₄N₃", "note": "In its lowest form the guest has taken a host atom's site, and pushed that atom out. This crystal has empty places, and in the lowest interstitial at least one of its atoms has left its own site, which may take a high barrier. Its own record lists a doubt.", "r²SCAN": -1.15, "r²SCAN+rVV10": -1.19, "PBEsol": -0.99, "RPBE": -0.66}, {"member": "hexagonal NbN", "r²SCAN": 0.41, "r²SCAN+rVV10": 0.34, "PBEsol": 0.94, "RPBE": 1.15}, {"member": "orthorhombic MoN", "note": "Its own record lists a doubt.", "r²SCAN+rVV10": 1.51, "PBEsol": 2.3, "RPBE": 2.06}, {"member": "HfN", "r²SCAN": 0.09, "r²SCAN+rVV10": 0.04, "PBEsol": 0.61, "RPBE": 0.75}, {"member": "Ta₂N", "r²SCAN": -0.44, "r²SCAN+rVV10": -0.53, "PBEsol": -0.07, "RPBE": 0.31}, {"member": "Ta₄N₅", "r²SCAN": -0.02, "r²SCAN+rVV10": -0.13, "PBEsol": 0.58, "RPBE": 0.78}, {"member": "Ta₅N₆", "note": "Its own record lists a doubt.", "r²SCAN": -0.33, "r²SCAN+rVV10": -0.43, "PBEsol": 0.18, "RPBE": 0.4}, {"member": "ordered Ta₄N₃", "r²SCAN": 0.04, "r²SCAN+rVV10": -0.06, "PBEsol": 0.04, "RPBE": 0.52}, {"member": "ordered TiTaN₂", "note": "Its own record lists a doubt.", "r²SCAN+rVV10": 1.14, "PBEsol": 2.14, "RPBE": 1.85}, {"member": "ε-TaN", "note": "Its own record lists a doubt.", "r²SCAN": -1.15, "r²SCAN+rVV10": -1.26, "PBEsol": -0.78, "RPBE": -0.36}, {"member": "θ-TaN", "r²SCAN+rVV10": 0.81, "PBEsol": 1.27, "RPBE": 1.53}, {"member": "NbO-type WN", "note": "In its lowest form the guest has taken a host atom's site, and pushed that atom out. This crystal has empty places, and in the lowest interstitial at least one of its atoms has left its own site, which may take a high barrier. By the quicker settings, the guest in the undisturbed crystal lies about 2.6 eV higher, and would have a higher solution energy, a stronger binding to vacancies and perhaps a lower barrier, by up to that much. Its own record lists a doubt.", "r²SCAN": -1.2, "r²SCAN+rVV10": -1.26, "PBEsol": -0.72, "RPBE": -0.34}]}, {"quantity": "the static migration barrier in the easiest direction, in eV", "methods_and_checks": ["Calculated in VASP, in an ideal crystal, at r²SCAN's structures, which began from learned potentials' searches. The other methods are single points. We found no sound measurement for this sort of guest and host, so these values are unchecked."], "members": [{"member": "TiN", "note": "With vacancies in equilibrium, r²SCAN has at most about 10^-20 of the guests as interstitials at 400 °C.", "r²SCAN": 1.15, "r²SCAN+rVV10": 1.19, "PBEsol": 1.18, "RPBE": 0.96}, {"member": "Ti₂AlN", "note": "Its own record lists a doubt.", "r²SCAN": 1.19, "r²SCAN+rVV10": 1.21, "PBEsol": 1.12, "RPBE": 1.05}, {"member": "Ti₂N", "r²SCAN": 0.14, "r²SCAN+rVV10": 0.15, "PBEsol": 0.14, "RPBE": 0.11}, {"member": "ordered TiAlN₂", "note": "In its lowest form the guest has taken a host atom's site, and pushed that atom out. With vacancies in equilibrium, r²SCAN has at most about 10^-13 of the guests as interstitials at 400 °C.", "r²SCAN": 0.92, "r²SCAN+rVV10": 0.91, "PBEsol": 1.14, "RPBE": 1.04}, {"member": "ordered Ti₂CN", "note": "In its lowest form the guest has taken a host atom's site, and pushed that atom out. In the lowest interstitial at least one of the host's atoms has left its own site, which may take a high barrier. The values assume that such an atom stays near, though it may go off altogether and leave the guest with a vacancy. By the quicker settings, the guest in the undisturbed crystal lies about 1.6 eV higher, and would have a higher solution energy, a stronger binding to vacancies and perhaps a lower barrier, by up to that much. With vacancies in equilibrium, r²SCAN has at most about 10^-29 of the guests as interstitials at 400 °C. Its own record lists a doubt.", "r²SCAN": 2.1, "r²SCAN+rVV10": 2.1, "PBEsol": 2.72, "RPBE": 2.34}, {"member": "V₂N", "r²SCAN": 0.72, "r²SCAN+rVV10": 0.74, "PBEsol": 0.42, "RPBE": 0.49}, {"member": "hexagonal VN", "note": "With vacancies in equilibrium, r²SCAN has at most about 10^-14 of the guests as interstitials at 400 °C. Its own record lists a doubt.", "r²SCAN": 4.05, "r²SCAN+rVV10": 4.1, "PBEsol": 3.8, "RPBE": 3.56}, {"member": "ZrN", "r²SCAN": 1.78, "r²SCAN+rVV10": 1.84, "PBEsol": 1.88, "RPBE": 1.54}, {"member": "Nb₂N", "note": "Its own record lists a doubt.", "r²SCAN": 0.66, "r²SCAN+rVV10": 0.66, "PBEsol": 0.6, "RPBE": 0.53}, {"member": "Nb₄N₃", "note": "In its lowest form the guest has taken a host atom's site, and pushed that atom out. This crystal has empty places, and in the lowest interstitial at least one of its atoms has left its own site, which may take a high barrier. With vacancies in equilibrium, r²SCAN has at most about 10^-3 of the guests as interstitials at 400 °C. Its own record lists a doubt.", "r²SCAN": 3.13, "r²SCAN+rVV10": 3.2, "PBEsol": 3.22, "RPBE": 2.93}, {"member": "hexagonal NbN", "r²SCAN": 3.11, "r²SCAN+rVV10": 3.08, "PBEsol": 2.62, "RPBE": 2.74}, {"member": "orthorhombic MoN", "note": "With vacancies in equilibrium, r²SCAN has at most about 10^-12 of the guests as interstitials at 400 °C. Its own record lists a doubt.", "r²SCAN": 1.61, "r²SCAN+rVV10": 1.63, "PBEsol": 1.77, "RPBE": 1.65}, {"member": "HfN", "note": "With vacancies in equilibrium, r²SCAN has at most about 10^-2 of the guests as interstitials at 400 °C.", "r²SCAN": 1.86, "r²SCAN+rVV10": 1.93, "PBEsol": 1.94, "RPBE": 1.61}, {"member": "Ta₂N", "note": "With vacancies in equilibrium, r²SCAN has at most about 10^-1 of the guests as interstitials at 400 °C.", "r²SCAN": 0.95, "r²SCAN+rVV10": 0.96, "PBEsol": 0.83, "RPBE": 0.79}, {"member": "Ta₄N₅", "note": "With vacancies in equilibrium, r²SCAN has at most about 10^-2 of the guests as interstitials at 400 °C. Its own record lists a doubt.", "r²SCAN": 2.9, "r²SCAN+rVV10": 3.1, "PBEsol": 3.14, "RPBE": 2.53}, {"member": "Ta₅N₆", "note": "With vacancies in equilibrium, r²SCAN has at most about 10^-1 of the guests as interstitials at 400 °C. Its own record lists a doubt.", "r²SCAN": 2.44, "r²SCAN+rVV10": 2.51, "PBEsol": 2.39, "RPBE": 2.25}, {"member": "ordered Ta₄N₃", "r²SCAN": 2.51, "r²SCAN+rVV10": 2.61, "PBEsol": 2.84, "RPBE": 2.37}, {"member": "ordered TiTaN₂", "note": "With vacancies in equilibrium, r²SCAN has at most about 10^-17 of the guests as interstitials at 400 °C. Its own record lists a doubt.", "r²SCAN": 1.03, "r²SCAN+rVV10": 1.0, "RPBE": 0.9}, {"member": "ε-TaN", "note": "Its own record lists a doubt.", "r²SCAN": 4.56, "r²SCAN+rVV10": 4.63, "PBEsol": 4.41, "RPBE": 4.07}, {"member": "θ-TaN", "note": "Its own record lists a doubt.", "r²SCAN": 3.83, "r²SCAN+rVV10": 3.8, "PBEsol": 3.24, "RPBE": 3.34}, {"member": "NbO-type WN", "note": "In its lowest form the guest has taken a host atom's site, and pushed that atom out. This crystal has empty places, and in the lowest interstitial at least one of its atoms has left its own site, which may take a high barrier. By the quicker settings, the guest in the undisturbed crystal lies about 2.6 eV higher, and would have a higher solution energy, a stronger binding to vacancies and perhaps a lower barrier, by up to that much. With vacancies in equilibrium, r²SCAN has at most about 10^-1 of the guests as interstitials at 400 °C. Its own record lists a doubt.", "r²SCAN": 4.68, "r²SCAN+rVV10": 4.69, "PBEsol": 4.39, "RPBE": 4.23}]}, {"quantity": "log₁₀ of a lone interstitial's diffusivity in m²/s, in the fastest direction at 400 °C, by transition-state theory with the guest's own vibrations", "methods_and_checks": ["Calculated in VASP, in an ideal crystal, at r²SCAN's structures, which began from learned potentials' searches. The other methods are single points. We found no sound measurement for this sort of guest and host, so these values are unchecked."], "members": [{"member": "TiN", "note": "With vacancies in equilibrium, r²SCAN has at most about 10^-20 of the guests as interstitials at 400 °C.", "r²SCAN": -14.5, "r²SCAN+rVV10": -14.7, "PBEsol": -14.7, "RPBE": -13.0}, {"member": "Ti₂AlN", "note": "Its own record lists a doubt.", "r²SCAN": -15.1, "r²SCAN+rVV10": -15.2, "PBEsol": -14.6, "RPBE": -14.1}, {"member": "Ti₂N", "r²SCAN": -8.3, "r²SCAN+rVV10": -8.4, "PBEsol": -8.3, "RPBE": -8.0}, {"member": "ordered TiAlN₂", "note": "In its lowest form the guest has taken a host atom's site, and pushed that atom out. With vacancies in equilibrium, r²SCAN has at most about 10^-13 of the guests as interstitials at 400 °C.", "r²SCAN": -13.8, "r²SCAN+rVV10": -13.8, "PBEsol": -16.2, "RPBE": -15.2}, {"member": "ordered Ti₂CN", "note": "In its lowest form the guest has taken a host atom's site, and pushed that atom out. In the lowest interstitial at least one of the host's atoms has left its own site, which may take a high barrier. The values assume that such an atom stays near, though it may go off altogether and leave the guest with a vacancy. By the quicker settings, the guest in the undisturbed crystal lies about 1.6 eV higher, and would have a higher solution energy, a stronger binding to vacancies and perhaps a lower barrier, by up to that much. With vacancies in equilibrium, r²SCAN has at most about 10^-29 of the guests as interstitials at 400 °C. Its own record lists a doubt.", "r²SCAN": -23.0, "r²SCAN+rVV10": -23.1, "PBEsol": -27.7, "RPBE": -24.9}, {"member": "V₂N", "r²SCAN": -12.1, "r²SCAN+rVV10": -12.2, "PBEsol": -9.8, "RPBE": -10.3}, {"member": "hexagonal VN", "note": "With vacancies in equilibrium, r²SCAN has at most about 10^-14 of the guests as interstitials at 400 °C. Its own record lists a doubt.", "r²SCAN": -35.7, "r²SCAN+rVV10": -36.0, "PBEsol": -33.7, "RPBE": -32.0}, {"member": "ZrN", "r²SCAN": -19.5, "r²SCAN+rVV10": -19.9, "PBEsol": -20.2, "RPBE": -17.7}, {"member": "Nb₂N", "note": "Its own record lists a doubt.", "r²SCAN": -11.4, "r²SCAN+rVV10": -11.4, "PBEsol": -11.0, "RPBE": -10.5}, {"member": "Nb₄N₃", "note": "In its lowest form the guest has taken a host atom's site, and pushed that atom out. This crystal has empty places, and in the lowest interstitial at least one of its atoms has left its own site, which may take a high barrier. With vacancies in equilibrium, r²SCAN has at most about 10^-3 of the guests as interstitials at 400 °C. Its own record lists a doubt.", "r²SCAN": -30.0, "r²SCAN+rVV10": -30.4, "PBEsol": -31.1, "RPBE": -28.8}, {"member": "hexagonal NbN", "r²SCAN": -29.2, "r²SCAN+rVV10": -29.0, "PBEsol": -25.6, "RPBE": -26.4}, {"member": "orthorhombic MoN", "note": "With vacancies in equilibrium, r²SCAN has at most about 10^-12 of the guests as interstitials at 400 °C. Its own record lists a doubt.", "r²SCAN": -18.8, "r²SCAN+rVV10": -18.9, "PBEsol": -19.8, "RPBE": -19.0}, {"member": "HfN", "note": "With vacancies in equilibrium, r²SCAN has at most about 10^-2 of the guests as interstitials at 400 °C.", "r²SCAN": -20.1, "r²SCAN+rVV10": -20.6, "PBEsol": -20.6, "RPBE": -18.1}, {"member": "Ta₂N", "note": "With vacancies in equilibrium, r²SCAN has at most about 10^-1 of the guests as interstitials at 400 °C.", "r²SCAN": -13.5, "r²SCAN+rVV10": -13.5, "PBEsol": -12.6, "RPBE": -12.3}, {"member": "Ta₄N₅", "note": "With vacancies in equilibrium, r²SCAN has at most about 10^-2 of the guests as interstitials at 400 °C. Its own record lists a doubt.", "r²SCAN": -27.9, "r²SCAN+rVV10": -29.4, "PBEsol": -29.8, "RPBE": -25.2}, {"member": "Ta₅N₆", "note": "With vacancies in equilibrium, r²SCAN has at most about 10^-1 of the guests as interstitials at 400 °C. Its own record lists a doubt.", "r²SCAN": -25.3, "r²SCAN+rVV10": -25.8, "PBEsol": -24.9, "RPBE": -23.8}, {"member": "ordered Ta₄N₃", "r²SCAN": -25.3, "r²SCAN+rVV10": -26.0, "PBEsol": -27.5, "RPBE": -24.1}, {"member": "ordered TiTaN₂", "note": "With vacancies in equilibrium, r²SCAN has at most about 10^-17 of the guests as interstitials at 400 °C. Its own record lists a doubt.", "r²SCAN": -14.6, "r²SCAN+rVV10": -14.5, "PBEsol": -13.3, "RPBE": -13.5}, {"member": "ε-TaN", "note": "Its own record lists a doubt.", "r²SCAN": -39.5, "r²SCAN+rVV10": -40.0, "PBEsol": -38.6, "RPBE": -36.0}, {"member": "θ-TaN", "note": "Its own record lists a doubt.", "r²SCAN": -34.5, "r²SCAN+rVV10": -34.3, "PBEsol": -30.1, "RPBE": -30.9}, {"member": "NbO-type WN", "note": "In its lowest form the guest has taken a host atom's site, and pushed that atom out. This crystal has empty places, and in the lowest interstitial at least one of its atoms has left its own site, which may take a high barrier. By the quicker settings, the guest in the undisturbed crystal lies about 2.6 eV higher, and would have a higher solution energy, a stronger binding to vacancies and perhaps a lower barrier, by up to that much. With vacancies in equilibrium, r²SCAN has at most about 10^-1 of the guests as interstitials at 400 °C. Its own record lists a doubt.", "r²SCAN": -42.2, "r²SCAN+rVV10": -42.1, "PBEsol": -39.5, "RPBE": -38.5}], "agreement": {"margin": 0.3, "all methods": {"on_each_member's_sign": {"agree": 21, "disagree": 0}, "on_each_pair's_order": {"agree": 192, "disagree": 13, "too_close_to_tell": 5}}, "r²SCAN+rVV10 against r²SCAN": {"on_each_member's_sign": {"agree": 21, "disagree": 0}, "on_each_pair's_order": {"agree": 206, "disagree": 1, "too_close_to_tell": 3}, "mean_difference": -0.233, "mean_absolute_difference_as_percent_of_the_mean_size": 1.3, "mean_absolute_difference_in_changes_between_members_as_percent_of_their_mean_size": 3.5}, "PBEsol against r²SCAN": {"on_each_member's_sign": {"agree": 21, "disagree": 0}, "on_each_pair's_order": {"agree": 195, "disagree": 9, "too_close_to_tell": 6}, "mean_difference": 0.224, "mean_absolute_difference_as_percent_of_the_mean_size": 7.2, "mean_absolute_difference_in_changes_between_members_as_percent_of_their_mean_size": 21.4}, "RPBE against r²SCAN": {"on_each_member's_sign": {"agree": 21, "disagree": 0}, "on_each_pair's_order": {"agree": 198, "disagree": 7, "too_close_to_tell": 5}, "mean_difference": 1.52, "mean_absolute_difference_as_percent_of_the_mean_size": 8.2, "mean_absolute_difference_in_changes_between_members_as_percent_of_their_mean_size": 15.1}}}]}